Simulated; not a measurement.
{"formula": "SrC18", "space_group": "P-62m", "property": "Bader charges", "method": {"name": "r²SCAN+rVV10, with Bader's analysis of the density", "program": "our DFT code", "known_error": "In our tests on over 100 crystals, our DFT code's and VASP's mean charges of an element differed by 0.01 e in the median, and by about 0.3 e at most, in perchlorates, where our DFT code's match a calculation with all the electrons."}, "notes": ["Sites are numbered by element in the order of the structure's list, and are given only where an element's atoms differ by 0.05 e or more.", "A Bader charge is not an oxidation state: in a salt it's usually smaller, and in an alloy it also counts how the atoms share the space.", "Our own script averages the atoms' charges, and gives any maximum of the density on a bond between two like atoms of a non-metal or metalloid to those atoms.", "Electrons between the atoms, as in an electride, count as an atom's unless the density has a maximum there."], "structure": {"cell": {"a": 4.271, "c": 11.669}, "sites": [["Sr", "1a", 0, 0, 0], ["C", "1b", 0, 0, 0.5], ["C", "2d", "1/3", "2/3", 0.5], ["C", "3g", 0.3333, 0, 0.5], ["C", "6i", 0.333, 0, 0.2159], ["C", "6i", 0.667, 0, 0.2159]], "relaxed_in": "r²SCAN+rVV10", "starting_structure": "a guess, made by putting other elements into another crystal's structure, and relaxing or resizing it with learned potentials"}, "values": {"mean_charges_e": {"Sr": 1.08, "C": -0.06}, "charges_of_unlike_sites_e": {"C1": 0.0, "C2": -0.01, "C3": -0.01, "C4": -0.09, "C5": -0.09}, "mean_basin_volumes_Å3": {"Sr": 26.8, "C": 8.8}}, "ground_state": {"method": "r²SCAN+rVV10", "program": "our DFT code", "energy_above_hull_meV_per_atom": 5, "magnetic_order": "none"}, "run_times": {"this_property": ["Our DFT code, r²SCAN+rVV10 single point with Bader charges (19 atoms, 720 k-points): 12 s on 16 vCPUs (AMD EPYC)."]}}